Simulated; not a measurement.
{"formula": "GeP7", "space_group": "P2_1/c", "property": "elastic stiffness", "method": {"name": "r²SCAN, from the stresses under strains of about 1% with the atoms relaxed, at 0 K", "program": "dft", "known_error": "In our tests of r²SCAN on semiconductors and insulators without moments, the bulk modulus was typically 6% from the measured one (167 crystals), and the shear modulus 4%, mostly too high (57)."}, "notes": ["The constants are the independent ones, in Voigt's notation, with x along a and y in the plane of a and b.", "The first three moduli are a polycrystal's, as Hill's means of Reuss's and Voigt's bounds, and they give the sound speeds and the Debye temperature. The hydrostatic bulk modulus is a single crystal's, in the limit of zero pressure. The minimum conductivity is Cahill's estimate of what vibrations alone would carry in the same solid fully disordered, at high temperature, and isn't the crystal's.", "An elastically stable crystal can still have unstable vibrations."], "caution": "Some of these results are doubtful; see the notes after them.", "values": {"bulk_modulus_GPa": 30.8, "shear_modulus_GPa": 20.8, "young_modulus_GPa": 50.9, "poisson_ratio": 0.22, "elastically_stable": true, "elastic_constants_GPa": {"C11": 160, "C12": 5.2, "C13": 7.3, "C22": 45.4, "C23": 14.3, "C33": 49.9, "C44": 15.2, "C55": 16.3, "C66": 13.3, "C15": -1.1, "C25": -0.6, "C35": -1.9, "C46": 2.4}, "density_g_per_cm3": 2.77, "hydrostatic_bulk_modulus_GPa": 27.4, "bulk_modulus_bounds_GPa": [27.4, 34.3], "shear_modulus_bounds_GPa": [17.4, 24.2], "universal_anisotropy_index": 2.2, "bulk_over_shear_modulus": 1.48, "young_moduli_along_x_y_z_GPa": [158, 41.2, 45.0], "linear_compressibilities_along_x_y_z_per_TPa": [5.06, 16.9, 14.6], "longitudinal_sound_speed_km_per_s": 4.6, "transverse_sound_speed_km_per_s": 2.74, "mean_sound_speed_km_per_s": 3.03, "debye_temperature_K": 324, "minimum_lattice_thermal_conductivity_W_per_m_K": 0.72}, "structure": {"cell": {"a": 9.705, "b": 6.571, "c": 12.711, "beta": 121.2}, "sites": [["Ge", "4e", 0.151, 0.0618, 0.3932], ["P", "4e", 0.0437, 0.0733, 0.8192], ["P", "4e", 0.0539, 0.0949, 0.0839], ["P", "4e", 0.2722, 0.597, 0.4083], ["P", "4e", 0.2871, 0.564, 0.6868], ["P", "4e", 0.3618, 0.0652, 0.803], ["P", "4e", 0.3832, 0.1098, 0.3606], ["P", "4e", 0.3968, 0.0801, 0.0886]], "relaxed_in": "r²SCAN", "starting_structure": "a guess, made by putting other elements into another crystal's structure, and relaxing or resizing it with learned potentials"}, "ground_state": {"method": "r²SCAN", "program": "dft", "energy_above_hull_meV_per_atom": 79, "magnetic_order": "none"}, "notes_on_the_results": {"notes": ["The crystal is so anisotropic that its polycrystal's shear modulus, and what follows from that, is only a rough guide.", "The remaining notes are on the crystal's structure and ground state.", "At its size, the gap in r²SCAN is typically 20 to 40% too narrow, by our tests, and can be under half the real one."]}, "run_times": {"this_property": ["r²SCAN relaxation in a fixed cell for the elastic constants, 9 runs (32 atoms, 80 k-points): from 38 s (3 steps) to 2.5 min (5 steps) on 16 vCPUs, summing to 12 min.", "r²SCAN single point for the elastic constants (32 atoms, 80 k-points): 11 s on 16 vCPUs (AMD EPYC).", "Together these used 3.4 vCPU-hours."]}}